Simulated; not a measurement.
{"material": "Cmcm SnSe(010) on P4₂/mnm MgF₂(100)", "family": "junctions of semiconductors and insulators", "design": {"substrate": "MgF2", "film": "SnSe Cmcm", "fit": 1}, "method": "One abrupt interface between two stoichiometric slabs in vacuum, at 0 K, with the film strained to the substrate. Indices are on the axes of each space group's standard setting. Each crystal was relaxed beforehand in r²SCAN+rVV10 in VASP. The learned potential PET-MAD ranked its faces and endings, and with D3 chose the arrangement, and but for magnetic metals and some other magnets set the film's thinning and inner displacements and each slab's far face, which DFT holds as they are. r²SCAN+rVV10 in our DFT code (PAW, 480 eV, dipole correction) relaxed up to 6 Å on each side of the interface, and the same atoms of each slab alone, for up to three pairs of endings. The values are those of the pair with the highest work of separation less the cost of its two cuts, which is the potential's less what the bare slabs gain in DFT. Band edges are those of the unstrained bulk crystals in HSE06, plus any spin–orbit shift from r²SCAN in VASP, lined up by the atoms' potentials in each slab's middle, and followed to the interface along any field there.", "check_against_measurements": {"summary": "The valence offsets were compared with published measurements on 103 pairs, whatever face was measured, and the conduction offsets on 40, many of them derived from measured gaps. They were 0.91 and 0.93 eV off (root mean square). Half of the valence offsets were within 0.38 eV, but 19 missed by over 1 eV, and the worst by 3.9 eV. Sorted afterwards, those with a face that is said to be made neutral by a partly filled plane, or with a warning of a field, did no better than predicting no change, and those with a gap of over 6 eV were about 1.2 eV off. The work and the dipole are unchecked. About a fifth of the library was added after this comparison: most of its magnets, ordered alloys and semimetals, every crystal of over 24 atoms, and those with Pr, Nd or a noble gas.", "properties": {"valence offset": {"bar": "missed, with a mean error in a change of 0.92 eV, against a bar of 0.35 and 1.76 for predicting no change", "least_change_taken_as_resolved": "0.95 eV"}, "conduction offset": {"bar": "missed, with a mean error in a change of 0.70 eV, against a bar of 0.35 and 1.42 for predicting no change", "least_change_taken_as_resolved": "0.95 eV"}}}, "known_limit": "Our DFT code often warns that a k-mesh, which is shifted off Γ, lacks the crystal's symmetry. For 107 bulk crystals with that warning, the HSE06 gaps were within 0.1 eV of VASP's. Its effect on the slabs is untested.", "warnings": ["Nothing tests how far the two crystals would react in time, or whether this interface could be grown. Other faces, endings or oxygen contents can give very different values."], "substrate": {"formula": "MgF2", "space_group": "P4_2/mnm", "lattice_lengths_A": [4.586, 4.586, 3.027], "face": "(100)", "cells_in_the_ending": 1, "outer_planes_before_relaxing": "F, Mg at 0.9 Å, F at 1.8 Å, F at 2.3 Å", "on_the_relaxed_bare_face": "each element's outermost atom lies at a depth of 0.0 Å for F and 1.0 Å for Mg", "hse06_gap_eV": 9.63, "r2scan_rvv10_gap_without_spin_orbit_coupling_eV": 8.14, "spin_orbit_coupling_included": false, "bare_ionisation_energy_eV": 11.62, "bare_electron_affinity_eV": 1.99}, "film": {"formula": "SnSe", "space_group": "Cmcm", "lattice_lengths_A": [4.255, 11.738, 4.228], "face": "(010)", "cells_in_the_ending": 1, "outer_planes_before_relaxing": "SnSe, SnSe at 2.8 Å", "on_the_relaxed_bare_face": "each element's outermost atom lies at a depth of 0.0 Å for Sn and 0.2 Å for Se", "note": "The lattice lengths are the unstrained crystal's, and the bare levels the strained film's.", "hse06_gap_eV": 0.49, "r2scan_rvv10_gap_without_spin_orbit_coupling_eV": 0.32, "spin_orbit_coupling_included": true, "bare_ionisation_energy_eV": 4.5, "bare_electron_affinity_eV": 4.01}, "fit": "3 cells of SnSe(010) on 4 of MgF₂(100), with [101] along [001], in 55.5 Å² and 144 atoms; the film is strained by +2.0% and +0.8% in the plane and −0.4% along its normal", "values": {"valence_offset_eV": 6.94, "conduction_offset_eV": -2.21, "work_of_separation_J_per_m2": 0.25, "shortest_distance_across_A": 3.0, "interface_dipole_eV": -0.18, "alignment": "straddling (type I), with the lower conduction edge in SnSe and the higher valence edge in SnSe"}, "standard_errors": {}, "definitions": {"valence_offset_eV": "The film's valence edge less the substrate's.", "conduction_offset_eV": "The film's conduction edge less the substrate's.", "work_of_separation_J_per_m2": "The energy to part the interface into two relaxed slabs, with the film still strained.", "shortest_distance_across_A": "The shortest distance between an atom of the substrate and one of the film.", "interface_dipole_eV": "How far joining raises the film's levels against the substrate's, from where a common vacuum level puts them."}, "search": ["the learned potential PET-MAD, with D3's dispersion, relaxed 32 placings, and has a work of separation of 0.28 J/m² for this one", "MgF₂ ends, before relaxing and in one cell of its face, in F, Mg at 0.9 Å, F at 1.8 Å, F at 2.3 Å", "SnSe ends, before relaxing and in one cell of its face, in SnSe, SnSe at 2.8 Å"], "other_endings": [], "bonding": "shortest distance across 3.00 Å (Sn–F, the film's atom first); contacts within 1.17 times their covalent radii and 0.7 Å of both atoms' shortest: none", "structure": {"cell_A": [[-6.053, 0.0, 0.0], [-3.027, -9.173, 0.0], [0.0, 0.0, 56.0]], "symbols": "F Mg F F Mg F F Mg F F Mg F F Mg F F Mg F F Mg F F Mg F F Mg F F Mg F F Mg F F Mg F F Mg F F Mg F F Mg F F Mg F F Mg F F Mg F F Mg F F Mg F F Mg F F Mg F F Mg F F Mg F F Mg F F Mg F F Mg F F Mg F F Mg F F Mg F F Mg F F Mg F Sn Se Se Sn Sn Se Se Sn Sn Se Se Sn Sn Se Se Sn Sn Se Se Sn Sn Se Se Sn Sn Se Se Sn Sn Se Se Sn Sn Se Se Sn Sn Se Se Sn Sn Se Se Sn Sn Se Se Sn", "substrate_atoms": 96, "positions_from_the_learned_potential_A": [[-6.05, -2.95, 7.31], [-4.54, -2.35, 8.29], [-6.05, -1.28, 9.14], [-4.54, -3.63, 9.75], [-6.05, -4.58, 10.63], [-4.54, -0.93, 11.52], [-6.05, -3.21, 12.04], [-4.54, -2.29, 12.94], [-6.05, -1.39, 13.85], [-4.54, -3.68, 14.33], [-6.05, -4.59, 15.23], [-4.54, -0.9, 16.14], [-6.05, -3.2, 16.62], [-4.54, -2.29, 17.53], [-6.05, -1.39, 18.43], [-4.54, -3.68, 18.91], [-6.05, -4.59, 19.82], [-4.54, -0.91, 20.73], [-6.05, -3.23, 21.25], [-4.53, -2.29, 22.1], [-6.05, -1.35, 23.0], [-4.52, -3.56, 23.6], [-6.04, -4.58, 24.43], [-4.52, -0.76, 25.41], [-3.03, -2.95, 7.31], [-1.51, -2.35, 8.29], [-3.03, -1.28, 9.14], [-1.51, -3.63, 9.75], [-3.03, -4.58, 10.63], [-1.51, -0.93, 11.52], [-3.03, -3.21, 12.04], [-1.51, -2.29, 12.94], [-3.03, -1.39, 13.85], [-1.51, -3.68, 14.33], [-3.03, -4.59, 15.23], [-1.51, -0.9, 16.14], [-3.03, -3.2, 16.62], [-1.51, -2.29, 17.53], [-3.03, -1.39, 18.43], [-1.51, -3.68, 18.91], [-3.03, -4.59, 19.82], [-1.51, -0.91, 20.73], [-3.02, -3.22, 21.25], [-1.51, -2.29, 22.1], [-3.02, -1.34, 23.0], [-1.52, -3.57, 23.6], [-3.02, -4.61, 24.46], [-1.51, -0.74, 25.44], [-6.05, -7.53, 7.31], [-4.54, -6.94, 8.29], [-6.05, -5.86, 9.14], [-4.54, -8.22, 9.75], [-6.05, -9.17, 10.63], [-4.54, -5.51, 11.52], [-6.05, -7.8, 12.04], [-4.54, -6.88, 12.94], [-6.05, -5.97, 13.85], [-4.54, -8.27, 14.33], [-3.03, 0.0, 15.23], [-4.54, -5.49, 16.14], [-6.05, -7.78, 16.62], [-4.54, -6.88, 17.53], [-6.05, -5.97, 18.43], [-4.54, -8.27, 18.91], [-3.03, 0.0, 19.82], [-4.54, -5.5, 20.75], [-6.05, -7.82, 21.28], [-4.54, -6.88, 22.15], [-6.05, -5.94, 23.05], [-4.53, -8.17, 23.67], [-3.02, -0.08, 24.46], [-4.55, -5.18, 25.46], [-3.03, -7.53, 7.31], [-7.57, -6.94, 8.29], [-3.03, -5.86, 9.14], [-7.57, -8.22, 9.75], [-3.03, -9.17, 10.63], [-7.57, -5.51, 11.52], [-3.03, -7.8, 12.04], [-7.57, -6.88, 12.94], [-3.03, -5.97, 13.85], [-7.57, -8.27, 14.33], [0.0, 0.0, 15.23], [-7.57, -5.49, 16.14], [-3.03, -7.78, 16.62], [-7.57, -6.88, 17.53], [-3.03, -5.97, 18.43], [-7.57, -8.27, 18.91], [0.0, 0.0, 19.82], [-7.57, -5.5, 20.75], [-3.02, -7.82, 21.28], [-7.56, -6.88, 22.14], [-3.02, -5.95, 23.06], [-7.56, -8.16, 23.67], [-6.04, -0.09, 24.46], [-7.54, -5.14, 25.49], [-1.29, -1.26, 48.69], [-4.15, -1.03, 48.44], [-1.12, -1.04, 46.0], [-4.36, -1.25, 45.75], [-5.71, -8.76, 42.77], [-2.68, -2.65, 42.55], [-5.7, -8.76, 40.07], [-2.69, -2.65, 39.86], [-1.17, -1.12, 36.92], [-4.19, -1.12, 36.7], [-1.16, -1.12, 34.22], [-4.2, -1.12, 34.01], [-6.16, -8.59, 31.05], [-8.94, -8.86, 30.79], [-5.9, -8.82, 28.35], [-3.0, -2.43, 28.0], [-4.32, -4.32, 48.69], [-7.17, -4.09, 48.44], [-4.15, -4.1, 46.0], [-7.39, -4.31, 45.75], [-5.71, -2.65, 42.77], [-5.7, -5.7, 42.55], [-5.7, -2.65, 40.07], [-5.71, -5.71, 39.86], [-4.2, -4.17, 36.92], [-7.22, -4.17, 36.7], [-4.19, -4.18, 34.22], [-7.23, -4.18, 34.01], [-6.05, -2.5, 30.96], [-3.28, -2.75, 30.71], [-6.32, -2.76, 28.28], [-6.3, -5.59, 28.13], [-7.34, -7.38, 48.69], [-4.15, -7.15, 48.44], [-7.18, -7.15, 46.0], [-4.36, -7.37, 45.75], [-2.69, -5.7, 42.77], [-8.73, -8.76, 42.55], [-2.68, -5.7, 40.07], [-8.74, -8.77, 39.86], [-7.23, -7.23, 36.92], [-4.19, -7.23, 36.7], [-7.22, -7.23, 34.22], [-4.2, -7.24, 34.01], [-3.27, -5.53, 31.06], [-6.05, -5.8, 30.86], [-3.03, -5.83, 28.4], [-3.13, -8.6, 28.12]], "relaxed_positions_A": [[-6.05, -2.95, 7.31], [-4.54, -2.35, 8.29], [-6.05, -1.28, 9.14], [-4.54, -3.63, 9.75], [-6.05, -4.58, 10.63], [-4.54, -0.93, 11.52], [-6.05, -3.21, 12.04], [-4.54, -2.29, 12.94], [-6.05, -1.39, 13.85], [-4.54, -3.68, 14.33], [-6.05, -4.59, 15.23], [-4.54, -0.9, 16.14], [-6.05, -3.2, 16.62], [-4.54, -2.29, 17.53], [-6.05, -1.39, 18.43], [-4.54, -3.68, 18.91], [-6.05, -4.59, 19.82], [-4.54, -0.92, 20.7], [-6.05, -3.23, 21.25], [-4.54, -2.27, 22.12], [-6.06, -1.31, 22.96], [-4.53, -3.54, 23.61], [-6.05, -4.58, 24.43], [-4.52, -0.87, 25.33], [-3.03, -2.95, 7.31], [-1.51, -2.35, 8.29], [-3.03, -1.28, 9.14], [-1.51, -3.63, 9.75], [-3.03, -4.58, 10.63], [-1.51, -0.93, 11.52], [-3.03, -3.21, 12.04], [-1.51, -2.29, 12.94], [-3.03, -1.39, 13.85], [-1.51, -3.68, 14.33], [-3.03, -4.59, 15.23], [-1.51, -0.9, 16.14], [-3.03, -3.2, 16.62], [-1.51, -2.29, 17.53], [-3.03, -1.39, 18.43], [-1.51, -3.68, 18.91], [-3.03, -4.59, 19.82], [-1.51, -0.93, 20.7], [-3.03, -3.22, 21.24], [-1.52, -2.28, 22.12], [-3.02, -1.3, 22.95], [-1.52, -3.54, 23.61], [-3.03, -4.6, 24.48], [-1.52, -0.86, 25.34], [-6.05, -7.53, 7.31], [-4.54, -6.94, 8.29], [-6.05, -5.86, 9.14], [-4.54, -8.22, 9.75], [-6.05, -9.17, 10.63], [-4.54, -5.51, 11.52], [-6.05, -7.8, 12.04], [-4.54, -6.88, 12.94], [-6.05, -5.97, 13.85], [-4.54, -8.27, 14.33], [-3.03, 0.0, 15.23], [-4.54, -5.49, 16.14], [-6.05, -7.78, 16.62], [-4.54, -6.88, 17.53], [-6.05, -5.97, 18.43], [-4.54, -8.27, 18.91], [-3.03, 0.0, 19.82], [-4.54, -5.52, 20.73], [-6.05, -7.82, 21.28], [-4.54, -6.88, 22.17], [-6.06, -5.91, 23.01], [-4.53, -8.15, 23.7], [-3.02, -0.09, 24.46], [-4.57, -5.25, 25.4], [-3.03, -7.53, 7.31], [-7.57, -6.94, 8.29], [-3.03, -5.86, 9.14], [-7.57, -8.22, 9.75], [-3.03, -9.17, 10.63], [-7.57, -5.51, 11.52], [-3.03, -7.8, 12.04], [-7.57, -6.88, 12.94], [-3.03, -5.97, 13.85], [-7.57, -8.27, 14.33], [0.0, 0.0, 15.23], [-7.57, -5.49, 16.14], [-3.03, -7.78, 16.62], [-7.57, -6.88, 17.53], [-3.03, -5.97, 18.43], [-7.57, -8.27, 18.91], [0.0, 0.0, 19.82], [-7.57, -5.52, 20.72], [-3.03, -7.82, 21.28], [-7.57, -6.88, 22.17], [-3.02, -5.91, 23.03], [-7.57, -8.14, 23.7], [-6.05, -0.11, 24.48], [-7.55, -5.22, 25.43], [-1.56, -1.33, 48.54], [-4.42, -1.1, 48.29], [-1.39, -1.11, 45.85], [-4.63, -1.32, 45.6], [-5.98, -8.83, 42.62], [-2.95, -2.72, 42.4], [-5.97, -8.83, 39.92], [-2.95, -2.72, 39.71], [-1.44, -1.19, 36.77], [-4.46, -1.19, 36.55], [-1.43, -1.19, 34.07], [-4.47, -1.19, 33.86], [-6.15, -8.61, 30.91], [-8.96, -8.86, 30.64], [-5.92, -8.86, 28.19], [-2.93, -2.47, 27.89], [-4.59, -4.39, 48.54], [-7.44, -4.16, 48.29], [-4.42, -4.17, 45.85], [-7.65, -4.38, 45.6], [-5.98, -2.72, 42.62], [-5.97, -5.77, 42.4], [-5.97, -2.72, 39.92], [-5.98, -5.78, 39.71], [-4.47, -4.24, 36.77], [-7.49, -4.24, 36.55], [-4.46, -4.25, 34.07], [-7.49, -4.25, 33.86], [-5.99, -2.5, 30.84], [-3.17, -2.74, 30.59], [-6.2, -2.76, 28.14], [-6.23, -5.59, 28.1], [-7.61, -7.45, 48.54], [-4.42, -7.22, 48.29], [-7.45, -7.22, 45.85], [-4.63, -7.44, 45.6], [-2.95, -5.77, 42.62], [-9.0, -8.83, 42.4], [-2.95, -5.77, 39.92], [-9.01, -8.84, 39.71], [-7.49, -7.3, 36.77], [-4.46, -7.3, 36.55], [-7.49, -7.3, 34.07], [-4.47, -7.31, 33.86], [-3.23, -5.52, 30.99], [-6.07, -5.8, 30.81], [-3.05, -5.79, 28.32], [-3.11, -8.54, 27.98]], "largest_force_eV_per_A": 0.059}, "run_times": ["structure search with the learned potential PET-MAD and D3 (144 atoms): 313 s on 16 vCPUs (AMD EPYC).", "r²SCAN+rVV10 potentials and edges of a bulk crystal in our DFT code, 2 runs (4 to 6 atoms): 3 to 6 s each on 16 vCPUs (AMD EPYC).", "HSE06 band edges of a bulk crystal in our DFT code, 2 runs (4 to 6 atoms): 5 to 9 s each on 16 vCPUs (AMD EPYC, Intel Xeon).", "r²SCAN+rVV10 relaxation of a slab in our DFT code, 3 runs (48 to 144 atoms): 52 to 553 s each on 16 vCPUs (AMD EPYC).", "r²SCAN+rVV10 single point of a slab in our DFT code, 3 runs (48 to 144 atoms): 42 to 105 s each on 16 vCPUs (AMD EPYC, Intel Xeon)."]}